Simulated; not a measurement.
{"reaction": "IrCl3 + SiH2I2 → IrCl2I + SiH2ClI", "what": "Exchange of ligands in the gas: Cl on Ir changes places with I on the Si of SiH2I2.", "about": "One reaction of two uncharged molecules in the gas. The first is a precursor for atomic layer or chemical vapour deposition, a fragment of one or the product of its earlier exchanges, and the other a co-reactant, etchant, by-product or radical that it may meet. Such reactions run where doses overlap, and are only analogues of those on a surface. The reaction was listed by rule, so the same pair may react faster in another way, and its molecules may never have been made. Each is taken as a monomer, though some, such as BH3 and many of Al's, dimerise. Formulas show which atoms are joined, and no multiple bonds.", "method": {"program": "PySCF 2.15.1, in Gaussian basis sets with density fitting. Elements beyond Kr have scalar-relativistic core potentials, and lighter ones no relativity.", "search": "The learned potential OrbMol-v2 searched each molecule's shapes, conformers and spins. It sought the path from random guesses with the bonds half made, and by drawing the free molecules together, and followed each saddle down on both sides. Isomers of one complex are taken to interconvert freely.", "structures": "The lowest few forms of each molecule and the lowest path's saddles were relaxed in ωB97X-D3(BJ), in def2-TZVP with def2-SVP on C and H. So were that path's intermediates, and the reactants' complex and the deepest one where the potential binds them by over 34 kJ/mol, in one whole spin. That functional also gave the harmonic vibrations (by finite differences), the dipoles, the Mayer bond orders and the Hirshfeld charges, whose free atoms are spherical, spin-restricted Hartree–Fock ones.", "energies": "Single points on those structures in def2-TZVPD, with no counterpoise correction. ωB97M-V is the main method, and each molecule has the spin that is lowest in it. Open shells are unrestricted, and so is a singlet saddle, pair's complex or molecule with a partly filled d shell, where ωB97X-D3(BJ) finds that lower. Those states were tested for stability only in that functional, from which the others start. The d⁰ molecules of Cr, Ru and Os were tested too, unless a doubt says otherwise, but are taken as open shells only where all four functionals prefer that by 8 kJ/mol or more, since exact exchange favours it. Other singlet molecules are restricted and untested. r²SCAN has no exact exchange, and usually puts barriers too low. Spin–orbit coupling is left out, but for the levels of free O, OH and halogen atoms, which are from separate first-order PBE0 runs in our DFT code.", "CCSD(T)": "On restricted Hartree–Fock orbitals with a frozen core, in def2-TZVPP, plus MP2's change on going to def2-QZVPP. It isn't extrapolated to a complete basis. Transition metals' outer s and p shells, and the d shells of Ga to Br and In to I, are correlated in these valence bases with no counterpoise correction, which overbinds their saddles and complexes (by up to 26 kJ/mol, or 39%, in a few tests in MP2).", "thermal_terms": "Ideal gases at 1 bar, of rigid rotors with unscaled harmonic vibrations, each in one conformer. The entropy of modes under about 100 cm⁻¹ is damped by Grimme's formula. All the methods share these terms.", "rates": "Transition-state theory from the free reactants over each saddle, with Eckart's tunnelling. That is in series with their meeting, as hard spheres 5 Å across, and with the products' parting, by detailed balance with such a meeting (or for a single product, with its falling apart at kT/h). They're forward rates, in the limit of high pressure, with any complex in a steady state. An error of 10 kJ/mol changes one eightfold at 300 °C. The shared entropies' error can be tenfold too, and isn't in the spread."}, "known_errors": ["Against measurements on small molecules, ωB97M-V missed three of our five marks. Its reaction enthalpies are off by 7 kJ/mol on average (8%) in 27 cases with no transition metal, which passed, and by 20 (24%) in 14 with one, which missed. Its 16 rates of abstraction are off threefold on average, which passed. Its 12 other rates are off twentyfold, and their changes between like cases by 106%, which missed. The worst are its only two of transition metals: Ti(NMe2)4 with NH3 is ten million times too slow, for no known reason, and Fe(CO)4 with H2, which changes spin, 20,000 times too fast. Its 20 activation energies are off by 7 kJ/mol (42%), which missed. In that order CCSD(T), which lacks that Ti case, is off by 6%, 16%, elevenfold, eightfold and 21%. Four more cases have no calculated rate. Nearly all the rates are of silanes and germanes, and none is of Mo, W, Ru, Rh or Ir, nor of an exchange between centres, a silylation, an addition to an oxo or a transfer of O.", "In 47 random cases with a rate, most of them small, a separate search from other random starts gave one over ten times higher in 1 (2%), by 300,000 times, and over ten times lower in 2.", "DFT refines only the potential's lowest saddle for a stage, unless that fails. "], "molecules": {"IrCl3": {"spin": "triplet", "other_spins_over_it_kJ_mol": {"singlet": {"ωB97M-V": 14.1, "PW6B95-D3(BJ)": 18.3, "PBE0-D3(BJ)": 24.4, "r²SCAN-D4": 32.8}}, "reacting_bonds": ["Ir–Cl 2.18 Å, order 1.14"], "charges_e": ["Ir +0.28"], "dipole_D": 1.08, "symmetry_number": 2}, "SiH2I2": {"spin": "singlet", "reacting_bonds": ["Si–I 2.41 Å, order 1.18"], "charges_e": ["Si +0.24"], "dipole_D": 0.84, "symmetry_number": 2}, "IrCl2I": {"spin": "triplet", "other_spins_over_it_kJ_mol": {"singlet, as one determinant that mixes spins (⟨S²⟩ is 1.01 in ωB97M-V), so the pure spin's gap can be twice this": {"ωB97M-V": 27.3, "PBE0-D3(BJ)": 24.1, "r²SCAN-D4": 25.7}}, "reacting_bonds": ["Ir–I 2.47 Å, order 1.21"], "charges_e": ["Ir +0.20"], "dipole_D": 0.01, "symmetry_number": 2}, "SiH2ClI": {"spin": "singlet", "reacting_bonds": ["Si–Cl 2.04 Å, order 1.18"], "charges_e": ["Si +0.30"], "dipole_D": 1.06, "symmetry_number": 1}}, "reaction_enthalpy_at_298_K_kJ_mol": {"ωB97M-V": -67.4, "PW6B95-D3(BJ)": -69.8, "PBE0-D3(BJ)": -65.8, "r²SCAN-D4": -65.7, "CCSD(T)": -73.1, "range": "7.4 kJ/mol, 11% of their mean size", "signs": "agree"}, "of_which_zero_point_kJ_mol": 0.9, "reaction_entropy_at_298_K_J_mol_K": 3.4, "ωB97M-V_reaction_free_energy_at_1_bar_kJ_mol": {"100 °C": -68.7, "200 °C": -69.1, "300 °C": -69.5, "400 °C": -69.9}, "paths": [{"whole_spin": "triplet", "tries": 216, "path": "The lowest found. A lower one may exist.", "stages": [{"saddle_between": "the reactants' complex and the products' complex, by descents in DFT", "imaginary_mode_cm-1": "79i", "enthalpy_over_the_free_reactants_at_298_K_kJ_mol": {"ωB97M-V": -49.8, "PW6B95-D3(BJ)": -54.2, "PBE0-D3(BJ)": -57.3, "r²SCAN-D4": -49.7, "CCSD(T)": -46.3, "range": "11.0 kJ/mol, 21% of their mean size", "signs": "agree"}, "of_which_zero_point_kJ_mol": 3.7, "entropy_at_298_K_J_mol_K": -187.6, "parting": ["Ir–Cl 2.32 Å, order 0.62", "Si–I 2.74 Å, order 0.63"], "forming": ["Ir–I 2.54 Å, order 0.81", "Si–Cl 2.32 Å, order 0.68"], "charge_on_the_first_reactants_atoms_e": -0.12, "spin_on_them": 1.88, "structure_Å": "Ir 0.00 0.00 0.00; Cl -1.98 -0.22 1.01; Cl 0.34 1.99 0.92; Cl -0.36 -1.89 -1.29; I 3.51 -2.27 -3.61; Si 1.72 -2.64 -1.99; H 2.20 -3.35 -0.79; H 0.90 -3.54 -2.84; I 2.38 -0.23 -0.86"}], "lowest_complexes_found": [{"what": "the reactants' complex", "enthalpy_over_the_free_reactants_at_298_K_kJ_mol": {"ωB97M-V": -110.2, "PW6B95-D3(BJ)": -120.4, "PBE0-D3(BJ)": -127.6, "r²SCAN-D4": -127.4, "range": "17.4 kJ/mol, 14% of their mean size", "signs": "agree"}, "entropy_at_298_K_J_mol_K": -182.4, "parting": ["Ir–Cl 2.27 Å, order 0.93", "Si–I 2.45 Å, order 1.05"], "forming": ["Ir–I 2.82 Å, order 0.41", "Si–Cl 3.24 Å, order 0.07"], "other_bonds_between_the_two": ["Ir–Si 2.34 Å, order 0.63", "Ir–H 1.66 Å, order 0.48"], "charge_on_the_first_reactants_atoms_e": -0.35, "spin_on_them": 1.71}]}], "rates": {"°C": [100, 200, 300, 400], "log10_rate_constant_cm3_per_molecule_and_s": {"ωB97M-V": [-9.9, -10.7, -11.5, -12.1], "PW6B95-D3(BJ)": [-9.8, -10.3, -11.1, -11.8], "PBE0-D3(BJ)": [-9.8, -10.1, -10.9, -11.5], "r²SCAN-D4": [-9.9, -10.7, -11.5, -12.1], "CCSD(T)": [-10.1, -11.1, -11.8, -12.4], "range": [0.3, 1.0, 0.9, 0.9]}, "ωB97M-V_log10_chance_per_collision": [-0.1, -1.0, -1.9, -2.5], "ωB97M-V_limited_at_300_°C_by": "a saddle", "ωB97M-V_tunnelling_factor_at_the_highest_saddle": [1.0, 1.0, 1.0, 1.0]}, "doubts": ["An open 5d shell has strong spin–orbit coupling, which is left out, and can move these energies by tens of kJ/mol.", "Some of these results are doubtful; see the notes after them."], "notes_on_the_results": {"doubts": ["Its highest saddle lies below the free reactants in electronic energy, where transition-state theory overstates the rate. No barrier was sought on the way into the complex before it."]}, "run_times": ["search over shapes, conformers and spins, with the learned potential OrbMol-v2, 4 runs (4 to 5 atoms): 13 to 20 s each on 4 vCPUs (AMD EPYC, Intel Xeon).", "ωB97X-D3(BJ) relaxations and vibrations, and single points in four functionals, in PySCF, 2 runs (4 atoms): 2,136 to 2,707 s each on 16 vCPUs (AMD EPYC, Intel Xeon).", "ωB97X-D3(BJ) relaxations and vibrations, and single points in four functionals, in PySCF, 2 runs (5 atoms): 95 to 118 s each on 4 vCPUs (AMD EPYC).", "search for a reaction's path, with the learned potential OrbMol-v2, 2 runs (9 atoms): 185 to 522 s each on 16 vCPUs (AMD EPYC).", "ωB97X-D3(BJ) saddle search and vibrations, and single points in four functionals, in PySCF (9 atoms): 5,396 s on 16 vCPUs (AMD EPYC).", "ωB97X-D3(BJ) relaxation of a complex, its vibrations, and single points in four functionals, in PySCF (9 atoms): 1,869 s on 16 vCPUs (AMD EPYC).", "CCSD(T) in a triple-zeta basis, and MP2 in that and a quadruple-zeta one, in PySCF (9 atoms): 18,037 s on 32 vCPUs (Intel Xeon).", "CCSD(T) in a triple-zeta basis, and MP2 in that and a quadruple-zeta one, in PySCF, 3 runs (4 to 5 atoms): 122 to 1,099 s each on 8 vCPUs (AMD EPYC).", "CCSD(T) in a triple-zeta basis, and MP2 in that and a quadruple-zeta one, in PySCF (5 atoms): 82 s on 4 vCPUs (AMD EPYC)."]}